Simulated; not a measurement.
{"title": "Ordered monolayers of R–SH (R = benzyl) on bare Cu(111)", "method": "Plane-wave PAW DFT in VASP 6.6.1, at 0 K with no vibrations. rev-vdW-DF2 relaxed the structures, and r²SCAN+rVV10, optB88-vdW and BEEF-vdW are single points on those. The three vdW-DFs use VASP's recommended PAW datasets at 500 eV, and r²SCAN+rVV10 harder ones at 600 eV. The single points have real-space projectors, a dipole correction and on a metal a finer mesh of k-points than the relaxations. Smearing is Gaussian, of 0.15 eV on a metal and otherwise 0.03, and energies are extrapolated to none. At each density, rigid molecules with extended chains were packed from random starts, the learned potential PET-MAD-S with D3 relaxed and varied the best of those, and DFT relaxed the lowest few. The free molecule is the lowest of up to four conformers, with its chain extended.", "known_errors": "This kind of calculation missed our marks against measured monolayers, each of which was compared at its measured density, or else at the one with the lowest energy per molecule. For 33 layers the change of work function was off by 0.5 to 0.6 eV (69 to 87%, by the functional), mostly too negative, which is about as poor as guessing one value. Only 8 of those were measured from a clean face, and there rev-vdW-DF2 was off by 0.4 eV (56%). The tilts of 22 were off by 23° (109%), mostly too large. The thicknesses of 13 were off by 18%, and the densities of 18 by 19%, both mostly too small. The energies are unchecked. A second, harder search of 55 random layers found a packing over 0.1 eV lower for 3 of them, by up to 0.3 eV (16%). It moved their changes of work function, which depend strongly on the packing, by about 0.14 eV (12%) on average, and by up to 1.6 eV. Finer k-points moved 16 layers' energies by at most 0.02 eV (0.3% on average). The layer is a perfect crystal with at most three molecules in its cell, on a flat face. So small a cell can space the heads unevenly, which overstates a layer's crowding. A real layer has disordered chains, domains and pinholes, and may rebuild the face, as thiolates do on Cu, Ag and Au by binding adatoms. The search started from the stated form of the head, with acidic protons free to move, so another form may be lower. No barrier to forming the layer, or to its falling apart, was calculated. The energies leave out the entropy that a gas loses on binding, and any solvent, so they don't by themselves say which density forms. ", "face": {"name": "bare Cu(111)", "made": "The slab was cut from the bulk crystal, with 4 atomic layers. The lowest 2 are held at the bulk's places. It keeps the lattice constants of r²SCAN+rVV10, and was relaxed again in each layer's own cell."}, "molecule": {"formula": "C₇H₈S", "smiles": "SCc1ccccc1", "R": "benzyl"}, "equation": "R–SH → RS* + ½ H₂", "notation": "* marks what is on the face, and a negative energy is downhill from the clean face and the gas. A tilt is from the face's normal, and the thickness runs from the clean face's highest atom to each molecule's highest, both other than H, and is averaged over the cell's molecules. The change of work function is that of the vacuum level over the face, against that under the slab.", "layers": [{"molecules_per_nm²": 5.21, "area_per_molecule_Å²": 19.2, "molecules_in_the_cell": 2, "k_points": "5×10", "energy_of_the_equation_per_molecule_eV": {"rev-vdW-DF2": -1.26, "r²SCAN+rVV10": -1.51, "optB88-vdW": -1.4, "BEEF-vdW": -0.63}, "energy_per_area_in_rev-vdW-DF2_eV_per_nm²": -6.6, "change_of_work_function_eV": {"rev-vdW-DF2": -1.29, "r²SCAN+rVV10": -1.32, "optB88-vdW": -1.27, "BEEF-vdW": -1.13}, "work_function_of_the_clean_slab_eV": {"rev-vdW-DF2": 5.07, "r²SCAN+rVV10": 4.95, "optB88-vdW": 5.08, "BEEF-vdW": 4.99}, "tilt_of_each_tail_degrees": [19, 12], "thickness_Å": 7.1, "each_molecule's_bonds_to_the_face_Å": ["S–Cu 2.28, S–Cu 2.31", "S–Cu 2.28, S–Cu 2.31, S–Cu 2.65"], "packings_relaxed_with_the_potential": 80, "DFT's_other_packings_above_it_eV_per_molecule": [0.01, 0.17]}, {"molecules_per_nm²": 4.55, "area_per_molecule_Å²": 22.0, "molecules_in_the_cell": 2, "k_points": "5×8", "energy_of_the_equation_per_molecule_eV": {"rev-vdW-DF2": -1.56, "r²SCAN+rVV10": -1.8, "optB88-vdW": -1.71, "BEEF-vdW": -1.13}, "energy_per_area_in_rev-vdW-DF2_eV_per_nm²": -7.1, "change_of_work_function_eV": {"rev-vdW-DF2": -1.16, "r²SCAN+rVV10": -1.19, "optB88-vdW": -1.1, "BEEF-vdW": -1.0}, "work_function_of_the_clean_slab_eV": {"rev-vdW-DF2": 5.07, "r²SCAN+rVV10": 4.96, "optB88-vdW": 5.08, "BEEF-vdW": 4.99}, "tilt_of_each_tail_degrees": [16, 16], "thickness_Å": 7.1, "each_molecule's_bonds_to_the_face_Å": ["S–Cu 2.29, S–Cu 2.29, S–Cu 2.79", "S–Cu 2.29, S–Cu 2.29, S–Cu 2.80"], "packings_relaxed_with_the_potential": 80, "DFT's_other_packings_above_it_eV_per_molecule": [0.02, 0.02]}, {"molecules_per_nm²": 3.64, "area_per_molecule_Å²": 27.4, "molecules_in_the_cell": 1, "k_points": "7×10", "energy_of_the_equation_per_molecule_eV": {"rev-vdW-DF2": -1.56, "r²SCAN+rVV10": -1.82, "optB88-vdW": -1.68, "BEEF-vdW": -1.06}, "energy_per_area_in_rev-vdW-DF2_eV_per_nm²": -5.7, "change_of_work_function_eV": {"rev-vdW-DF2": -1.1, "r²SCAN+rVV10": -1.15, "optB88-vdW": -1.08, "BEEF-vdW": -0.95}, "work_function_of_the_clean_slab_eV": {"rev-vdW-DF2": 5.07, "r²SCAN+rVV10": 4.95, "optB88-vdW": 5.08, "BEEF-vdW": 4.98}, "tilt_of_each_tail_degrees": [51], "thickness_Å": 6.1, "each_molecule's_bonds_to_the_face_Å": ["S–Cu 2.27, S–Cu 2.28, S–Cu 2.73"], "packings_relaxed_with_the_potential": 55, "DFT's_other_packings_above_it_eV_per_molecule": [0.0, 0.01]}], "between_the_densities": {"molecules_per_nm²_with_the_lowest_energy_per_molecule": {"rev-vdW-DF2": 4.55, "r²SCAN+rVV10": 3.64, "optB88-vdW": 4.55, "BEEF-vdW": 4.55}, "one_density_is_within_0.05_eV_of_the_lowest_in_every_method": true, "energy_of_each_added_molecule_eV": {"from 3.64 to 4.55 per nm²": {"rev-vdW-DF2": -1.6, "r²SCAN+rVV10": -1.7, "optB88-vdW": -1.8, "BEEF-vdW": -1.4}, "from 4.55 to 5.21 per nm²": {"rev-vdW-DF2": 0.8, "r²SCAN+rVV10": 0.5, "optB88-vdW": 0.8, "BEEF-vdW": 2.8}}, "note": "An added molecule's energy is a small difference between two layers, which magnifies their errors several times."}, "structure_of_one_layer": {"molecules_per_nm²": 4.55, "cell_Å": [[0.0, 8.721, 0.0], [-5.035, 0.0, 0.0], [0.0, 0.0, 30.0]], "atoms_Å": ["Cu -2.52 5.81 1.00 held", "Cu -1.26 5.09 3.06 held", "Cu 0.00 4.34 5.13", "Cu -3.79 3.60 7.28", "Cu -2.52 1.45 1.00 held", "Cu -1.26 0.73 3.06 held", "Cu 0.02 -0.01 5.13", "Cu -3.76 7.96 7.28", "Cu -1.26 3.63 1.00 held", "Cu 0.00 2.91 3.06 held", "Cu -3.79 2.18 5.18", "Cu -2.50 1.43 7.18", "Cu 0.00 5.81 1.00 held", "Cu -3.78 5.09 3.06 held", "Cu -2.53 4.35 5.13", "Cu -1.27 3.60 7.16", "Cu -1.26 7.99 1.00 held", "Cu 0.00 7.27 3.06 held", "Cu -3.76 6.54 5.18", "Cu -2.47 5.79 7.32", "Cu 0.00 1.45 1.00 held", "Cu -3.78 0.73 3.06 held", "Cu -2.52 -0.02 5.13", "Cu -1.25 7.96 7.16", "Cu -3.78 3.63 1.00 held", "Cu -2.52 2.91 3.06 held", "Cu -1.25 2.15 5.15", "Cu -0.04 1.43 7.32", "Cu -3.78 7.99 1.00 held", "Cu -2.52 7.27 3.06 held", "Cu -1.27 6.51 5.15", "Cu -0.01 5.79 7.18", "S -3.36 4.80 9.18", "C -2.21 3.73 10.22", "C -2.36 4.10 11.66", "C -3.38 3.52 12.44", "C -3.53 3.88 13.78", "C -2.67 4.81 14.36", "C -1.66 5.40 13.59", "C -1.51 5.04 12.25", "H -1.18 3.89 9.86", "H -2.51 2.69 10.02", "H -4.05 2.78 11.99", "H -4.32 3.42 14.37", "H -2.79 5.09 15.41", "H -0.97 6.13 14.03", "H -0.70 5.48 11.65", "S -4.18 0.44 9.18", "C -5.31 -0.67 10.23", "C -5.19 -0.27 11.66", "C -6.07 0.67 12.21", "C -5.96 1.04 13.55", "C -4.96 0.47 14.36", "C -4.08 -0.47 13.81", "C -4.19 -0.84 12.47", "H -4.95 -1.69 10.05", "H -6.34 -0.56 9.85", "H -6.86 1.10 11.59", "H -6.65 1.78 13.97", "H -4.88 0.76 15.41", "H -3.30 -0.92 14.43", "H -3.50 -1.58 12.05"]}, "run_times": ["rev-vdW-DF2 relaxation of a molecule in VASP, with the learned potential PET-MAD-S choosing the steps, 2 runs (16 atoms): 227 to 473 s each on 32 vCPUs (AMD EPYC).", "single points of a molecule in VASP, in rev-vdW-DF2, optB88-vdW, BEEF-vdW (16 atoms): 255 s on 32 vCPUs (AMD EPYC).", "single points of a molecule in VASP, in r²SCAN+rVV10 (16 atoms): 181 s on 32 vCPUs (AMD EPYC).", "rev-vdW-DF2 relaxation of a molecule in VASP, with the learned potential PET-MAD-S choosing the steps (2 atoms): 160 s on 8 vCPUs (AMD EPYC).", "single points of a molecule in VASP, in rev-vdW-DF2, optB88-vdW, BEEF-vdW (2 atoms): 206 s on 8 vCPUs (AMD EPYC).", "single points of a molecule in VASP, in r²SCAN+rVV10 (2 atoms): 183 s on 8 vCPUs (AMD EPYC).", "search over packings with the learned potential PET-MAD-S and D3, 2 runs (58 to 62 atoms): 337 to 351 s each on 32 vCPUs (AMD EPYC, Intel Xeon).", "rev-vdW-DF2 relaxation in VASP, with the learned potential PET-MAD-S choosing the steps, 6 runs (58 to 62 atoms): 1,326 to 1,856 s each on 32 vCPUs (AMD EPYC, Intel Xeon).", "rev-vdW-DF2 relaxation in VASP, with the learned potential PET-MAD-S choosing the steps, 11 runs (20 to 35 atoms): 655 to 1,944 s each on 16 vCPUs (AMD EPYC).", "single points in VASP, in rev-vdW-DF2, optB88-vdW, BEEF-vdW, 4 runs (58 to 62 atoms): 1,813 to 2,398 s each on 32 vCPUs (AMD EPYC, Intel Xeon).", "single points in VASP, in rev-vdW-DF2, optB88-vdW, BEEF-vdW, 6 runs (20 to 35 atoms): 1,456 to 3,294 s each on 16 vCPUs (AMD EPYC).", "single points in VASP, in r²SCAN+rVV10, 6 runs (20 to 62 atoms): 1,157 to 3,128 s each on 32 vCPUs (AMD EPYC).", "single points in VASP, in rev-vdW-DF2, with spin, 2 runs (58 to 62 atoms): 592 to 1,055 s each on 32 vCPUs (AMD EPYC, Intel Xeon).", "search over packings with the learned potential PET-MAD-S and D3 (35 atoms): 199 s on 16 vCPUs (Intel Xeon).", "single points in VASP, in rev-vdW-DF2, with spin (35 atoms): 613 s on 16 vCPUs (AMD EPYC)."]}